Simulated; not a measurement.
{"material": "I4/mcm Ba₃SiO₅(112) on F-43m CdSe(110)", "family": "junctions of semiconductors and insulators", "design": {"substrate": "CdSe F-43m", "film": "Ba3SiO5", "fit": 1}, "method": "One abrupt interface between two stoichiometric slabs in vacuum, at 0 K, with the film strained to the substrate. Indices are on the axes of each space group's standard setting. Each crystal was relaxed beforehand in r²SCAN+rVV10 in VASP. The learned potential PET-MAD ranked its faces and endings, and with D3 chose the arrangement, and but for magnetic metals and some other magnets set the film's thinning and inner displacements and each slab's far face, which DFT holds as they are. r²SCAN+rVV10 in our DFT code (PAW, 480 eV, dipole correction) relaxed up to 6 Å on each side of the interface, and the same atoms of each slab alone, for up to three pairs of endings. The values are those of the pair with the highest work of separation less the cost of its two cuts, which is the potential's. That pair's bare film is then compared, by its shape, with a table, made once beforehand, of the substrates that this library's calculations relaxed for the same cut of its face. Here the most like of them lies clearly above the lowest in a cell that tiles this one, of those with no more paired anions. So the film is also started from that lowest slab, strained to fit, and relaxed and run in the same way as the search's. It ends 0.10 J/m² lower, so the work of separation, the film's bare levels and the dipole are that film's. The field that carries the film's band edges to the interface in the joined cell is still fitted with the search's own film. Band edges are those of the unstrained bulk crystals in HSE06, plus any spin–orbit shift, lined up by the atoms' potentials in each slab's middle, and followed to the interface along any field there. The spin–orbit shifts of CdSe and Ba₃SiO₅ are from r²SCAN in VASP.", "check_against_measurements": {"summary": "The valence offsets were compared with published measurements on 103 pairs, whatever face was measured, and the conduction offsets on 40, many of them derived from measured gaps. They were 0.91 and 0.93 eV off (root mean square). Half of the valence offsets were within 0.38 eV, but 19 missed by over 1 eV, and the worst by 3.9 eV. Sorted afterwards, those with a face that is said to be made neutral by a partly filled plane, or with a warning of a field, did no better than predicting no change, and those with a gap of over 6 eV were about 1.2 eV off. The work and the dipole are unchecked. About a fifth of the library was added after this comparison: most of its magnets, ordered alloys and semimetals, every crystal of over 24 atoms, and those with Pr, Nd or a noble gas.", "properties": {"valence offset": {"bar": "missed, with a mean error in a change of 0.92 eV, against a bar of 0.35 and 1.76 for predicting no change", "least_change_taken_as_resolved": "0.95 eV"}, "conduction offset": {"bar": "missed, with a mean error in a change of 0.70 eV, against a bar of 0.35 and 1.42 for predicting no change", "least_change_taken_as_resolved": "0.95 eV"}}}, "known_limit": "Our DFT code often warns that a k-mesh, which is shifted off Γ, lacks the crystal's symmetry. For 107 bulk crystals with that warning, the HSE06 gaps were within 0.1 eV of VASP's. Its effect on the slabs is untested.", "warnings": ["Nothing tests how far the two crystals would react in time, or whether this interface could be grown. Other faces, endings or oxygen contents can give very different values."], "caution": "Some of these results are doubtful; see the notes after them.", "substrate": {"formula": "CdSe", "space_group": "F-43m", "lattice_lengths_A": [6.111, 6.111, 6.111], "face": "(110)", "cells_in_the_ending": 1, "outer_planes_before_relaxing": "CdSe, CdSe at 2.2 Å", "on_the_relaxed_bare_face": "each element's outermost atom lies at a depth of 0.0 Å for Se and 0.7 Å for Cd", "hse06_gap_eV": 1.39, "r2scan_rvv10_gap_without_spin_orbit_coupling_eV": 1.01, "spin_orbit_coupling_included": true, "bare_ionisation_energy_eV": 6.19, "bare_electron_affinity_eV": 4.79}, "film": {"formula": "Ba3SiO5", "space_group": "I4/mcm", "lattice_lengths_A": [7.252, 7.252, 11.241], "face": "(112)", "cells_in_the_ending": 1, "outer_planes_before_relaxing": "Ba₂O, BaO₂ at 1.3 Å, O at 1.6 Å, Si₂O₂ at 1.9 Å (the cut goes through a plane of Ba₄O₂, and leaves it partly filled, with Ba₂O)", "on_the_relaxed_bare_face": "each element's outermost atom lies at a depth of 0.0 Å for Ba, 0.1 Å for O and 1.5 Å for Si", "note": "The lattice lengths are the unstrained crystal's, and the bare levels the strained film's.", "hse06_gap_eV": 4.94, "r2scan_rvv10_gap_without_spin_orbit_coupling_eV": 3.93, "spin_orbit_coupling_included": true, "bare_ionisation_energy_eV": 3.5, "bare_electron_affinity_eV": -1.44}, "fit": "1 cell of Ba₃SiO₅(112) on 3 of CdSe(110), with [11-1] along [1-1-2], in 79.2 Å² and 156 atoms; the film is strained by +3.2% and −1.6% in the plane and −0.4% along its normal", "values": {"valence_offset_eV": 0.45, "conduction_offset_eV": 3.99, "work_of_separation_J_per_m2": 0.56, "shortest_distance_across_A": 2.16, "interface_dipole_eV": -2.24, "alignment": "staggered (type II), with the lower conduction edge in CdSe and the higher valence edge in Ba₃SiO₅"}, "standard_errors": {"valence_offset_eV": 0.2, "conduction_offset_eV": 0.2, "interface_dipole_eV": 0.2}, "definitions": {"valence_offset_eV": "The film's valence edge less the substrate's.", "conduction_offset_eV": "The film's conduction edge less the substrate's.", "work_of_separation_J_per_m2": "The energy to part the interface into two relaxed slabs, with the film still strained.", "shortest_distance_across_A": "The shortest distance between an atom of the substrate and one of the film.", "interface_dipole_eV": "How far joining raises the film's levels against the substrate's, from where a common vacuum level puts them.", "standard_errors": "Rough allowances for tied endings, a field in a slab, charge in r²SCAN's bands or a semimetal's gap on the k-mesh. They aren't statistical, and leave out the method's own error."}, "search": ["the learned potential PET-MAD, with D3's dispersion, relaxed 32 placings, and has a work of separation of 0.70 J/m² for this one, against its own bare slabs", "CdSe ends, before relaxing and in one cell of its face, in CdSe, CdSe at 2.2 Å", "Ba₃SiO₅ ends, before relaxing and in one cell of its face, in Ba₂O, BaO₂ at 1.3 Å, O at 1.6 Å, Si₂O₂ at 1.9 Å (the cut goes through a plane of Ba₄O₂, and leaves it partly filled, with Ba₂O)"], "other_endings": [], "bonding": "shortest distance across 2.16 Å (O–Cd, the film's atom first); contacts within 1.17 times their covalent radii and 0.7 Å of both atoms' shortest: O–Cd 2.5 per nm² at 2.16–2.24 Å, Ba–Se 5.0 per nm² at 3.24–3.75 Å, Ba–Cd 2.5 per nm² at 3.93–3.97 Å", "structure": {"cell_A": [[4.321, 6.111, 0.0], [-8.642, 6.111, 0.0], [0.0, 0.0, 56.0]], "symbols": "Cd Se Cd Se Cd Se Cd Se Cd Se Cd Se Cd Se Cd Se Cd Se Cd Se Cd Se Cd Se Cd Se Cd Se Cd Se Cd Se Cd Se Cd Se Cd Se Cd Se Cd Se Cd Se Cd Se Cd Se Cd Se Cd Se Cd Se Cd Se Cd Se Cd Se Cd Se Cd Se Cd Se Ba Ba O O O Ba O Si Si O O O Ba O O O Ba Ba Ba Ba O O O Ba O Si Si O O O Ba O O O Ba Ba Ba Ba O O O Ba O Si Si O O O Ba O O O Ba Ba Ba Ba O O O Ba O Si Si O O O Ba O O O Ba Ba Ba Ba O O O Ba O Si Si O O O Ba O O O Ba Ba", "substrate_atoms": 66, "positions_from_the_learned_potential_A": [[-4.32, 6.59, 7.89], [-2.15, 7.8, 7.16], [-2.16, 9.18, 9.38], [-4.32, 10.71, 9.55], [-4.32, 6.15, 11.71], [-2.16, 7.68, 11.62], [-2.16, 9.17, 13.81], [-4.32, 10.69, 13.81], [-4.32, 6.11, 15.98], [-2.16, 7.64, 15.98], [-2.16, 9.17, 18.14], [-4.32, 10.69, 18.14], [-4.32, 6.11, 20.3], [-2.16, 7.64, 20.3], [-2.16, 9.17, 22.46], [-4.32, 10.69, 22.46], [-4.36, 6.09, 24.61], [-2.2, 7.64, 24.65], [-2.3, 9.17, 26.78], [-4.22, 10.99, 27.05], [-4.57, 6.22, 28.87], [-2.24, 7.53, 28.94], [0.0, 0.48, 7.89], [-6.48, 7.8, 7.16], [2.17, 3.07, 9.38], [0.0, 4.6, 9.55], [0.01, 0.04, 11.71], [-6.48, 7.68, 11.62], [2.16, 3.06, 13.81], [-0.0, 4.58, 13.81], [0.0, 0.0, 15.98], [-6.48, 7.64, 15.98], [2.16, 3.06, 18.14], [-0.0, 4.58, 18.14], [-0.0, 0.0, 20.3], [-6.48, 7.64, 20.3], [2.16, 3.06, 22.46], [-0.0, 4.58, 22.46], [-8.57, 6.09, 24.65], [-6.45, 7.7, 24.65], [-6.24, 9.25, 26.77], [-0.01, 4.39, 26.62], [0.09, 0.94, 28.96], [-6.26, 8.17, 29.13], [0.0, 6.59, 7.89], [-2.15, 1.69, 7.16], [-2.16, 3.07, 9.38], [-4.32, 4.6, 9.55], [0.01, 6.15, 11.71], [-2.16, 1.57, 11.62], [-2.16, 3.06, 13.81], [-4.32, 4.58, 13.81], [0.0, 6.11, 15.98], [2.16, 7.64, 15.98], [-2.16, 3.06, 18.14], [-4.32, 4.58, 18.14], [0.0, 6.11, 20.3], [-2.16, 1.53, 20.3], [-2.16, 3.06, 22.46], [-4.32, 4.58, 22.46], [-0.04, 6.11, 24.55], [2.17, 7.56, 24.54], [-2.31, 3.06, 26.58], [-4.44, 4.59, 26.8], [-0.12, 6.47, 28.03], [1.94, 7.74, 28.78], [-2.36, 3.15, 48.68], [-5.61, 8.85, 48.84], [0.14, 2.29, 48.67], [-2.25, 5.54, 47.55], [-4.39, 7.06, 47.8], [-1.83, 8.26, 47.73], [-4.63, 4.31, 47.64], [-3.84, 5.67, 47.17], [0.45, 2.64, 47.12], [-4.08, 10.05, 47.4], [0.76, 7.48, 47.41], [1.49, 3.89, 47.0], [2.91, 6.03, 46.88], [-0.97, 2.94, 46.36], [-7.51, 7.47, 46.36], [-4.01, 5.73, 45.53], [-5.05, 8.56, 45.26], [-0.63, 5.47, 45.36], [-6.68, 5.15, 45.5], [-3.46, 2.89, 45.26], [-1.98, 8.31, 45.12], [-4.75, 11.28, 44.15], [1.74, 6.71, 44.14], [-0.02, 1.91, 43.93], [1.47, 4.06, 43.75], [2.41, 5.37, 43.46], [-1.89, 8.45, 43.48], [-1.9, 3.86, 43.47], [-6.22, 6.91, 43.47], [-0.98, 9.77, 43.17], [-3.8, 5.77, 42.96], [-3.38, 8.63, 42.81], [-1.23, 7.1, 42.82], [2.5, 5.5, 41.83], [-3.09, 2.19, 41.58], [-7.4, 5.24, 41.58], [-0.35, 4.83, 41.58], [-5.82, 8.71, 41.58], [-0.03, 1.93, 41.34], [-2.78, 4.91, 40.36], [-4.94, 6.44, 40.35], [-2.37, 7.77, 40.21], [-5.19, 3.77, 39.99], [-4.27, 5.09, 39.69], [0.07, 2.06, 39.71], [-4.26, 9.69, 39.7], [0.06, 6.63, 39.7], [0.99, 3.38, 39.4], [2.49, 5.49, 39.19], [-1.42, 2.24, 39.04], [-7.91, 6.82, 39.05], [-4.18, 5.22, 38.06], [-5.45, 8.02, 37.81], [-1.12, 4.96, 37.81], [-2.71, 10.66, 37.81], [0.47, 8.43, 37.81], [-2.38, 7.76, 37.56], [-5.14, 10.74, 36.58], [1.34, 6.16, 36.57], [-0.41, 1.38, 36.43], [1.1, 3.49, 36.22], [2.01, 4.81, 35.9], [-2.28, 7.9, 35.93], [-2.28, 3.27, 35.96], [-6.57, 6.41, 36.06], [-1.34, 9.21, 35.64], [-4.19, 5.27, 35.46], [-3.76, 8.1, 35.25], [-1.62, 6.55, 35.27], [2.07, 4.97, 34.27], [0.67, 7.81, 33.99], [-3.43, 10.82, 34.16], [-0.74, 4.25, 34.13], [-6.14, 8.21, 33.9], [0.04, 1.13, 33.74], [-3.26, 4.37, 32.96], [-5.38, 5.9, 33.02], [-2.73, 7.28, 32.54], [-1.37, 9.46, 32.38], [-4.71, 4.63, 32.25], [-0.34, 1.51, 32.19], [-4.47, 9.42, 32.19], [-0.55, 5.9, 32.15], [0.41, 2.93, 31.85], [1.92, 5.08, 31.59], [-1.94, 1.75, 32.08], [0.06, 0.28, 31.15], [-4.42, 4.99, 30.67], [-1.81, 4.12, 30.75], [-3.08, 10.3, 30.48]], "relaxed_positions_A": [[-4.32, 6.59, 7.89], [-2.15, 7.8, 7.16], [-2.16, 9.18, 9.38], [-4.32, 10.71, 9.55], [-4.32, 6.15, 11.71], [-2.16, 7.68, 11.62], [-2.16, 9.17, 13.81], [-4.32, 10.69, 13.81], [-4.32, 6.11, 15.98], [-2.16, 7.64, 15.98], [-2.16, 9.17, 18.14], [-4.32, 10.69, 18.14], [-4.32, 6.11, 20.3], [-2.16, 7.64, 20.3], [-2.16, 9.17, 22.46], [-4.32, 10.69, 22.46], [-4.36, 6.1, 24.62], [-2.2, 7.65, 24.63], [-2.3, 9.16, 26.81], [-4.23, 10.99, 27.03], [-4.55, 6.19, 28.91], [-2.25, 7.54, 28.93], [0.0, 0.48, 7.89], [-6.48, 7.8, 7.16], [2.17, 3.07, 9.38], [0.0, 4.6, 9.55], [0.01, 0.04, 11.71], [-6.48, 7.68, 11.62], [2.16, 3.06, 13.81], [0.0, 4.58, 13.81], [0.0, 0.0, 15.98], [-6.48, 7.64, 15.98], [2.16, 3.06, 18.14], [0.0, 4.58, 18.14], [0.0, 0.0, 20.3], [-6.48, 7.64, 20.3], [2.16, 3.06, 22.46], [0.0, 4.58, 22.46], [-8.57, 6.09, 24.68], [-6.45, 7.71, 24.64], [-6.23, 9.24, 26.79], [-0.0, 4.39, 26.61], [0.1, 0.93, 29.01], [-6.24, 8.16, 29.13], [0.0, 6.59, 7.89], [-2.15, 1.69, 7.16], [-2.16, 3.07, 9.38], [-4.32, 4.6, 9.55], [0.01, 6.15, 11.71], [-2.16, 1.57, 11.62], [-2.16, 3.06, 13.81], [-4.32, 4.58, 13.81], [0.0, 6.11, 15.98], [2.16, 7.64, 15.98], [-2.16, 3.06, 18.14], [-4.32, 4.58, 18.14], [0.0, 6.11, 20.3], [-2.16, 1.53, 20.3], [-2.16, 3.06, 22.46], [-4.32, 4.58, 22.46], [-0.04, 6.11, 24.58], [2.16, 7.55, 24.52], [-2.31, 3.05, 26.58], [-4.44, 4.59, 26.78], [-0.12, 6.42, 28.14], [1.96, 7.72, 28.75], [-2.36, 3.14, 48.69], [-5.61, 8.83, 48.86], [0.14, 2.28, 48.69], [-2.26, 5.53, 47.57], [-4.4, 7.04, 47.81], [-1.84, 8.25, 47.75], [-4.63, 4.3, 47.65], [-3.84, 5.65, 47.18], [0.45, 2.62, 47.14], [-4.08, 10.04, 47.42], [0.76, 7.47, 47.42], [1.48, 3.88, 47.01], [2.9, 6.02, 46.89], [-0.98, 2.93, 46.38], [-7.51, 7.45, 46.37], [-4.01, 5.72, 45.55], [-5.06, 8.54, 45.27], [-0.63, 5.45, 45.38], [-6.69, 5.13, 45.52], [-3.47, 2.88, 45.28], [-1.99, 8.3, 45.14], [-4.76, 11.27, 44.17], [1.74, 6.7, 44.16], [-0.03, 1.9, 43.95], [1.46, 4.05, 43.77], [2.4, 5.36, 43.48], [-1.9, 8.44, 43.49], [-1.91, 3.84, 43.49], [-6.23, 6.9, 43.49], [-0.98, 9.75, 43.19], [-3.8, 5.75, 42.97], [-3.39, 8.62, 42.83], [-1.23, 7.08, 42.83], [2.5, 5.48, 41.84], [-3.09, 2.18, 41.6], [-7.4, 5.23, 41.6], [-0.35, 4.82, 41.6], [-5.82, 8.69, 41.6], [-0.03, 1.92, 41.35], [-2.79, 4.9, 40.37], [-4.94, 6.43, 40.36], [-2.37, 7.76, 40.22], [-5.19, 3.76, 40.01], [-4.28, 5.08, 39.7], [0.06, 2.05, 39.72], [-4.27, 9.67, 39.71], [0.06, 6.62, 39.71], [0.98, 3.36, 39.41], [2.48, 5.47, 39.2], [-1.42, 2.23, 39.05], [-7.91, 6.8, 39.06], [-4.18, 5.21, 38.07], [-5.45, 8.01, 37.82], [-1.12, 4.95, 37.82], [-2.71, 10.65, 37.82], [0.46, 8.41, 37.82], [-2.39, 7.75, 37.58], [-5.15, 10.73, 36.6], [1.34, 6.15, 36.59], [-0.41, 1.37, 36.45], [1.09, 3.48, 36.23], [2.0, 4.8, 35.92], [-2.29, 7.89, 35.95], [-2.29, 3.24, 35.93], [-6.57, 6.39, 36.04], [-1.35, 9.2, 35.65], [-4.19, 5.26, 35.48], [-3.76, 8.08, 35.26], [-1.63, 6.55, 35.27], [2.07, 4.96, 34.29], [0.67, 7.81, 34.03], [-3.44, 10.8, 34.22], [-0.73, 4.24, 34.16], [-6.14, 8.19, 33.94], [0.03, 1.1, 33.74], [-3.27, 4.36, 32.98], [-5.41, 5.87, 33.02], [-2.75, 7.26, 32.6], [-1.36, 9.42, 32.39], [-4.72, 4.61, 32.27], [-0.34, 1.5, 32.21], [-4.46, 9.4, 32.2], [-0.56, 5.87, 32.13], [0.41, 2.9, 31.85], [1.92, 5.07, 31.64], [-1.94, 1.73, 32.08], [0.05, 0.27, 31.15], [-4.43, 4.96, 30.68], [-1.83, 4.07, 30.8], [-3.06, 10.3, 30.53]], "largest_force_eV_per_A": 0.046}, "notes_on_the_results": {"warnings": ["Ba₃SiO₅'s bare levels, and so the dipole, are those of its partly filled plane, and may be far from a real surface's. So may the line-up, where the crystals hardly bond.", "In r²SCAN's narrower gaps the two crystals' bands overlap, so charge that passes between them may make the offsets too small.", "Alone, the slab of Ba₃SiO₅ has rearranged, moving an atom of Ba by 3.3 Å. Its bare levels are that slab's, and the work is measured against it.", "The joined cell is the search's own, and wasn't started again from the lower bare film, so it may not be the lowest. A lower one would have a higher work, and could have another line-up and dipole.", "The comparison with measurements had each search's own bare slabs and joined cell, so it doesn't test a work that is found this way."]}, "run_times": ["structure search with the learned potential PET-MAD and D3 (156 atoms): 436 s on 16 vCPUs (AMD EPYC).", "r²SCAN+rVV10 potentials and edges of a bulk crystal in our DFT code, 2 runs (2 to 18 atoms): 6 to 9 s each on 16 vCPUs (AMD EPYC, Intel Xeon).", "HSE06 band edges of a bulk crystal in our DFT code, 2 runs (2 to 18 atoms): 11 to 22 s each on 16 vCPUs (Intel Xeon).", "r²SCAN+rVV10 relaxation of a slab in our DFT code, 3 runs (66 to 156 atoms): 31 to 1,036 s each on 16 vCPUs (AMD EPYC).", "r²SCAN+rVV10 single point of a slab in our DFT code, 3 runs (66 to 156 atoms): 37 to 476 s each on 16 vCPUs (AMD EPYC, Intel Xeon).", "r²SCAN+rVV10 relaxation of the film that starts from the table's slab in our DFT code (90 atoms): 349 s on 16 vCPUs (Intel Xeon).", "r²SCAN+rVV10 single point of the film that starts from the table's slab in our DFT code (90 atoms): 87 s on 16 vCPUs (Intel Xeon).", "HSE06 band edges of CdSe, at listed points and over the zone, in our DFT code (2 atoms): 10 s on 16 vCPUs (AMD EPYC).", "HSE06 band edges of Ba₃SiO₅, at listed points and over the zone, in our DFT code (18 atoms): 20 s on 16 vCPUs (AMD EPYC)."]}